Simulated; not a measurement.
{"what": "One Ar atom of 50 eV hits bare Si₀.₅Ge₀.₅(100), with buckled dimers (p(2×2)), along the normal, as an ion from a plasma would", "aimed_at": "point 2 of an evenly scattered sequence", "series": "Other records change one of the energy, the projectile, the angle, the aim and the surface.", "method": "Born–Oppenheimer dynamics on r²SCAN forces from plane-wave PAW DFT in VASP, at a cutoff of 400 eV, with the PAW files Si_GW, Ge_d, H_GW and Ar_GW, the Γ point, Gaussian smearing of 0.08 eV and no dipole correction. Our script moved the atoms by velocity Verlet, with a varying time step. The slab was relaxed in r²SCAN, to forces of 0.04 eV/Å, and starts at rest, with no thermal or zero-point motion. The Ar arrives as a neutral atom with 50 eV far from the surface, and stands for an ion that has been neutralised on its way in. The atoms at the slab's back are on weak springs, with friction and a mass of at least 16 daltons, so that they take up the shock as a deep solid would. Atoms over 6.3 Å to the side of the first contact have a weaker friction, which takes up what would have spread sideways, unless the projectile has touched them or they're off their sites. Spin-polarised states are tried as atoms come loose. They're also tried every 70 steps while a bond is broken. If a trial's state is lower, and the atom or group that gains the moment is loose, that gets the difference back as motion, having been pulled back by too high a state. Otherwise the difference is lost. Whatever comes clear of the slab is taken out of the cell, and its energy is corrected for the rest of its way by calculating it and the slab apart. The run ends 60 fs after the last atom had 1 eV or was on its way out, or at a limit of time or steps. It goes on for up to 510 fs after the hardest collision while a halogen, or a projectile heavier than He, is driven in and most of the energy is potential, since it may then rebound. If a bond has changed, an atom other than H is over 2 Å from its place, or the slab has gained or lost an atom, it's then relaxed with its back held, which is a sudden quench.", "surface": "The slab was cut from the bulk crystal, with 7 atomic layers and an H-capped back. The lowest 2 layers and their H are held. The alloy is one random arrangement, with each layer half Ge and every dimer Si–Ge, whereas Ge gathers at a real face. For this impact it was repeated sideways, to 2 times the area. The cell is Ge₅₆Si₅₆H₃₂, over 245 Å², and 9.5 Å thick. Here only 64 atoms count as its back, and the rest are free.", "known_errors": "This is one trajectory, and no yield or mean. The first collision changes smoothly with the aim and the energy, but what leaves and what damage stays can change wholly with a shift of a few tenths of an Å, as a real surface's vibrations would bring. The surface is undamaged, where one under a plasma is soon disordered. The electrons stay in their ground state, so an ion's neutralisation energy and any heating of the electrons are left out. Along the part of its path that lies no more than 1 Å outside the slab, Lindhard and Scharff's formula puts the projectile's loss to them at 3.6 eV (7% of its energy), which is only a rough guide for so slow an atom. The usual cells' sizes and frictions were tested with the learned potential NEP89 and a ZBL repulsion, on 780 impacts of Ar at 25 to 75 eV on 13 surfaces, against cells of about 800 to 1,500 atoms, which for the amorphous ones were wider but no deeper. The projectile's fate was the same in 97%, and the energy that it kept differed by a mean 0.4% of the impact's. Where either cell lost an atom off its top, both lost as many in about 70%. The counts of broken bonds differed by 28% of their mean. This sort of impact hasn't been checked against measurements.", "depths": "Depths count down from the host's top, which is the highest atom of its own elements in the slab at rest, outside any loose molecule, and are negative above that. Bonds are judged by distance.", "first_atoms_near_the_line_of_flight_in_r²SCAN": [{"atom": "Ge", "depth_Å": 4.38, "off_the_line_by_Å": 0.68, "bonded_to": "1 Ge and 3 Si", "its_shortest_bond_Å": 2.42, "Bader_charge_e": -0.26}, {"atom": "Si", "depth_Å": 5.83, "off_the_line_by_Å": 1.25, "bonded_to": "4 Ge", "its_shortest_bond_Å": 2.38, "Bader_charge_e": 0.41}, {"atom": "H", "depth_Å": 9.5, "off_the_line_by_Å": 1.04, "bonded_to": "1 Si", "its_shortest_bond_Å": 1.47, "Bader_charge_e": -0.61}, {"atom": "H", "depth_Å": 9.53, "off_the_line_by_Å": 1.06, "bonded_to": "1 Ge", "its_shortest_bond_Å": 1.51, "Bader_charge_e": -0.28}], "outcome_in_r²SCAN": "The Ar hasn't left by the end, when it's 4.0 Å beneath the host's top, with 0.3 eV of kinetic energy. Knocked out through the back: Ge. The impact reaches the slab's back, so the slab wasn't relaxed.", "the_trajectory_in_r²SCAN": {"fs": 549, "steps": 237, "the_projectile's_greatest_depth_Å": 5.26, "its_closest_approaches_Å": {"Ge": 1.36, "Si": 2.02}, "falls_to_a_lower_electronic_state": ["0.13 eV at 83 fs"], "what_came_clear": [{"what": "Ge", "through": "the back", "clear_after_fs": 168, "from_depths_Å": [4.4], "kinetic_energy_far_away_eV": 10.5, "degrees_from_the_normal": 14, "cost_of_the_rest_of_its_way_when_taken_out_eV": 0.15}], "greatest_kinetic_energy_of_one_of_the_slab's_atoms_eV": {"Si": {"in_the_trajectory": 6.64, "from_a_head-on_collision_of_two_free_atoms": 48.48}, "Ge": {"in_the_trajectory": 30.04, "from_a_head-on_collision_of_two_free_atoms": 45.79}}, "where_the_energy_is_at_the_end_eV": {"the_motion_of_all_that_left": 10.5, "the_motion_of_all_that_stayed": 4.6, "potential_energy": 16.59, "taken_up_by_friction": 18.43, "lost_in_changes_of_electronic_state": 0.13, "lost_by_the_total's_error": -0.25}, "some_steps": {"columns": ["fs", "the projectile's depth, Å", "its kinetic energy, eV", "its nearest atom, Å", "the slab's kinetic energy, eV", "the potential energy, eV"], "rows": [[0.8, -2.12, 50.04, "Si 3.80", 0.0, -0.04], [5.0, -1.47, 50.0, "Si 3.30", 0.0, 0.01], [9.2, -0.82, 49.74, "Si 2.86", 0.0, 0.29], [13.4, -0.17, 48.9, "Si 2.52", 0.01, 1.14], [17.7, 0.48, 47.2, "Si 2.32", 0.04, 2.83], [22.0, 1.13, 45.24, "Si 2.33", 0.18, 4.68], [26.4, 1.77, 43.37, "Si 2.32", 0.42, 6.32], [31.0, 2.42, 38.71, "Ge 2.04", 0.74, 10.65], [38.5, 3.25, 7.21, "Ge 1.36", 10.54, 32.65], [75.8, 2.79, 2.25, "Si 2.05", 31.5, 16.42], [206.8, 2.54, 1.81, "Si 2.79", 6.83, 20.39], [332.8, 4.68, 1.1, "Si 2.88", 4.85, 20.22], [536.8, 4.12, 0.24, "Si 2.74", 3.98, 17.19]]}}, "the_hardest_collision": {"about": "The step with the greatest force on the projectile, before anything had left. Its potential energy counts from the slab at rest and the projectile far away, and is a single point in each method on r²SCAN's structures. ", "fs": 38.5, "depth_Å": 3.25, "nearest_atom": "Ge", "distance_Å": 1.36, "r²SCAN_force_eV_per_Å": 97.9, "the_projectile's_kinetic_energy_eV": 7.21, "potential_energy_eV": {"r²SCAN": 32.65, "r²SCAN+rVV10": 32.42, "PBEsol": 31.08, "RPBE": 33.09}, "the_methods'_spread": "2.01 eV, which is 4% of the impact's energy"}, "starting_structure": {"about": "36 atoms at and beneath the first contact, relaxed in r²SCAN. All places are in Cartesian Å, with x and y from the aim, and z from the host's top. The line of flight crosses x = y = 0 at z = 1.96.", "cell": [[11.067, 11.067, 0.0], [-11.067, 11.067, 0.0], [0.0, 0.0, 23.5]], "r²SCAN_gap_on_these_k-points_eV": 0.59, "atoms": ["Ge 1.54 4.29 0.00", "Ge -3.33 3.03 -0.01", "Ge -3.96 -1.21 -0.06", "Ge 2.20 -2.38 -0.07", "Si 4.00 -3.79 -0.92", "Si -1.51 1.67 -0.94", "Si -0.26 -5.38 -0.95", "Si -0.26 5.69 -0.95", "Si 5.28 0.14 -0.97", "Si -5.79 0.14 -0.97", "Ge -2.41 4.87 -1.45", "Ge 0.65 2.44 -1.46", "Ge -4.90 -3.06 -1.48", "Si 3.19 -0.68 -1.54", "Si 0.58 -3.34 -1.74", "Si -4.96 2.18 -1.75", "Si -2.31 -0.36 -1.75", "Ge 1.94 0.88 -2.89", "Si -0.87 -1.86 -2.92", "Ge -0.87 3.67 -3.10", "Ge 4.64 -1.86 -3.13", "Si -3.65 0.89 -3.23", "Si 1.87 -4.63 -3.23", "Si 3.32 2.29 -4.30", "Ge -2.24 -3.26 -4.31", "Ge 0.49 -0.48 -4.38", "Si 0.53 5.03 -4.48", "Si -5.01 -0.49 -4.49", "Ge -2.31 2.32 -4.57", "Ge 3.24 -3.25 -4.58", "Ge 1.93 3.62 -5.75", "Ge -3.65 -1.91 -5.80", "Si -0.87 0.90 -5.83", "Si 1.85 -1.84 -5.87", "Ge -2.26 -0.48 -7.20", "Ge 0.51 2.29 -7.20"]}, "run_times": ["r²SCAN relaxation in VASP (144 atoms): 4,425 s on 32 vCPUs (AMD EPYC).", "single points of a free atom or molecule in VASP, in several spin states (r²SCAN), 2 runs (1 atoms): 32 to 35 s each on 16 vCPUs (AMD EPYC).", "a leg of a r²SCAN trajectory in VASP, 9 runs (145 atoms): 6,415 to 8,103 s each on 32 vCPUs (AMD EPYC, Intel Xeon).", "single points in VASP (r²SCAN, r²SCAN+rVV10, PBEsol, RPBE), 2 runs (144 to 145 atoms): 603 to 1,728 s each on 32 vCPUs (AMD EPYC, Intel Xeon).", "single points of a free atom or molecule in VASP, in several spin states (r²SCAN, r²SCAN+rVV10, PBEsol, RPBE) (1 atoms): 54 s on 16 vCPUs (AMD EPYC).", "r²SCAN single point in VASP, with Bader's charges by critic2 (144 atoms): 305 s on 32 vCPUs (AMD EPYC)."]}